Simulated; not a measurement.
{"material": "Pna2₁ ZnGeN₂(100) on Pmc2₁ ScAlN₂(010) [wurtzite (10-10)]", "family": "junctions of semiconductors and insulators", "design": {"substrate": "ScAlN2", "film": "ZnGeN2", "fit": 1}, "method": "One abrupt interface between two stoichiometric slabs in vacuum, at 0 K, with the film strained to the substrate. Indices are on the axes of each space group's standard setting. Each crystal was relaxed beforehand in r²SCAN+rVV10 in VASP. The learned potential PET-MAD ranked its faces and endings, and with D3 chose the arrangement, and but for magnetic metals and some other magnets set the film's thinning and inner displacements and each slab's far face, which DFT holds as they are. r²SCAN+rVV10 in our DFT code (PAW, 480 eV, dipole correction) relaxed up to 6 Å on each side of the interface, and the same atoms of each slab alone, for up to three pairs of endings. The values are those of the pair with the highest work of separation less the cost of its two cuts, which is the potential's less what the bare slabs gain in DFT. Band edges are those of the unstrained bulk crystals in HSE06, plus any spin–orbit shift from r²SCAN in VASP, lined up by the atoms' potentials in each slab's middle, and followed to the interface along any field there.", "check_against_measurements": {"summary": "The valence offsets were compared with published measurements on 103 pairs, whatever face was measured, and the conduction offsets on 40, many of them derived from measured gaps. They were 0.91 and 0.93 eV off (root mean square). Half of the valence offsets were within 0.38 eV, but 19 missed by over 1 eV, and the worst by 3.9 eV. Sorted afterwards, those with a face that is said to be made neutral by a partly filled plane, or with a warning of a field, did no better than predicting no change, and those with a gap of over 6 eV were about 1.2 eV off. The work and the dipole are unchecked. About a fifth of the library was added after this comparison: most of its magnets, ordered alloys and semimetals, every crystal of over 24 atoms, and those with Pr, Nd or a noble gas.", "properties": {"valence offset": {"bar": "missed, with a mean error in a change of 0.92 eV, against a bar of 0.35 and 1.76 for predicting no change", "least_change_taken_as_resolved": "0.95 eV"}, "conduction offset": {"bar": "missed, with a mean error in a change of 0.70 eV, against a bar of 0.35 and 1.42 for predicting no change", "least_change_taken_as_resolved": "0.95 eV"}}}, "warnings": ["Under this face, ScAlN₂'s ordered cell has planes with unlike shares of Sc and Al, where a random alloy's are alike. So its bare levels and the values belong to this ordering and ending, and needn't be the alloy's.", "ScAlN₂ is a small ordered cell, which stands for a crystal whose mixed atoms are usually disordered. Its gap and band edges may differ from a random one's by a few tenths of an eV.", "Nothing tests how far the two crystals would react in time, or whether this interface could be grown. Other faces, endings or oxygen contents can give very different values."], "substrate": {"formula": "ScAlN2", "space_group": "Pmc2_1", "lattice_lengths_A": [3.322, 5.916, 4.934], "face": "(010)", "cells_in_the_ending": 1, "outer_planes_before_relaxing": "ScN, AlN at 1.0 Å, AlN at 2.8 Å", "on_the_relaxed_bare_face": "each element's outermost atom lies at a depth of 0.0 Å for Sc, 0.0 Å for N and 0.9 Å for Al", "hse06_gap_eV": 4.21, "r2scan_rvv10_gap_without_spin_orbit_coupling_eV": 3.37, "spin_orbit_coupling_included": false, "bare_ionisation_energy_eV": 4.51, "bare_electron_affinity_eV": 0.3}, "film": {"formula": "ZnGeN2", "space_group": "Pna2_1", "lattice_lengths_A": [5.439, 6.42, 5.182], "face": "(100)", "cells_in_the_ending": 1, "outer_planes_before_relaxing": "ZnGeN₂, ZnGeN₂ at 1.0 Å, ZnGeN₂ at 2.8 Å", "on_the_relaxed_bare_face": "each element's outermost atom lies at a depth of 0.0 Å for N, 0.3 Å for Zn and 0.5 Å for Ge", "note": "The lattice lengths are the unstrained crystal's, and the bare levels the strained film's.", "hse06_gap_eV": 3.26, "r2scan_rvv10_gap_without_spin_orbit_coupling_eV": 2.27, "spin_orbit_coupling_included": true, "bare_ionisation_energy_eV": 6.65, "bare_electron_affinity_eV": 3.39}, "fit": "1 cell of ZnGeN₂(100) on 2 of ScAlN₂(010), with [001] along [001], in 32.8 Å² and 120 atoms; the film is strained by +3.5% and −4.8% in the plane and +0.2% along its normal", "values": {"valence_offset_eV": 0.6, "conduction_offset_eV": -0.34, "work_of_separation_J_per_m2": 3.83, "shortest_distance_across_A": 1.92, "interface_dipole_eV": 2.74, "alignment": "straddling (type I), with the lower conduction edge in ZnGeN₂ and the higher valence edge in ZnGeN₂"}, "standard_errors": {}, "definitions": {"valence_offset_eV": "The film's valence edge less the substrate's.", "conduction_offset_eV": "The film's conduction edge less the substrate's.", "work_of_separation_J_per_m2": "The energy to part the interface into two relaxed slabs, with the film still strained.", "shortest_distance_across_A": "The shortest distance between an atom of the substrate and one of the film.", "interface_dipole_eV": "How far joining raises the film's levels against the substrate's, from where a common vacuum level puts them."}, "search": ["the learned potential PET-MAD, with D3's dispersion, relaxed 32 placings, and has a work of separation of 3.97 J/m² for this one", "ScAlN₂ ends, before relaxing and in one cell of its face, in ScN, AlN at 1.0 Å, AlN at 2.8 Å", "ZnGeN₂ ends, before relaxing and in one cell of its face, in ZnGeN₂, ZnGeN₂ at 1.0 Å, ZnGeN₂ at 2.8 Å", "ScAlN₂'s indices are on its ordered cell's axes, and its (010) is the (10-10) face of its parent wurtzite"], "other_endings": [], "bonding": "shortest distance across 1.92 Å (Ge–N, the film's atom first); contacts within 1.17 times their covalent radii and 0.7 Å of both atoms' shortest: Ge–N 3.1 per nm² at 1.92 Å, Zn–N 3.1 per nm² at 2.03 Å, N–Sc 6.1 per nm² at 2.05–2.13 Å", "structure": {"cell_A": [[0.0, 4.934, 0.0], [-6.643, 0.0, 0.0], [0.0, 0.0, 53.76]], "symbols": "Sc N Al N N Al N Sc Sc N Al N N Al N Sc Sc N Al N N Al N Sc Sc N Al N N Al N Sc Sc N Al N N Al N Sc Sc N Al N N Al N Sc Sc N Al N N Al N Sc Sc N Al N N Al N Sc N Zn Ge N N Ge Zn N N Zn Ge N N Ge Zn N N Zn Ge N N Ge Zn N N Zn Ge N N Ge Zn N N Zn Ge N N Ge Zn N N Zn Ge N N Ge Zn N N Zn Ge N N Ge Zn N", "substrate_atoms": 64, "positions_from_the_learned_potential_A": [[-3.33, 4.9, 6.52], [-3.33, 2.86, 6.55], [-1.67, 2.43, 7.39], [-1.67, 0.51, 7.53], [-1.67, 2.97, 9.2], [-1.67, 4.84, 9.32], [-3.33, 0.31, 10.23], [-3.33, 2.47, 10.27], [-3.32, 0.0, 12.34], [-3.32, 2.77, 12.39], [-1.66, 2.38, 13.32], [-1.66, 0.5, 13.44], [-1.66, 2.96, 15.09], [-1.66, 4.84, 15.21], [-3.32, 0.31, 16.14], [-3.32, 2.47, 16.18], [-3.32, 0.0, 18.26], [-3.32, 2.77, 18.31], [-1.66, 2.38, 19.23], [-1.66, 0.5, 19.35], [-1.66, 2.96, 21.0], [-1.66, 4.84, 21.12], [-3.32, 0.31, 22.05], [-3.32, 2.47, 22.1], [-3.32, 0.0, 24.15], [-3.32, 2.78, 24.2], [-1.67, 2.38, 25.13], [-1.67, 0.5, 25.25], [-1.68, 2.97, 26.9], [-1.63, 4.84, 27.01], [-3.3, 0.31, 28.04], [-3.33, 2.48, 27.96], [-0.01, 4.9, 6.52], [-0.01, 2.86, 6.55], [-4.99, 2.43, 7.39], [-4.99, 0.51, 7.53], [-4.99, 2.97, 9.2], [-4.99, 4.84, 9.32], [-0.0, 0.31, 10.23], [-0.0, 2.47, 10.27], [0.0, 0.0, 12.34], [0.0, 2.77, 12.39], [-4.98, 2.38, 13.32], [-4.98, 0.5, 13.44], [-4.98, 2.96, 15.09], [-4.98, 4.84, 15.21], [0.0, 0.31, 16.14], [0.0, 2.47, 16.18], [0.0, 0.0, 18.26], [0.0, 2.77, 18.31], [-4.98, 2.38, 19.23], [-4.98, 0.5, 19.35], [-4.98, 2.96, 21.0], [-4.98, 4.84, 21.12], [0.0, 0.31, 22.05], [0.0, 2.47, 22.1], [-6.64, 0.01, 24.17], [-6.64, 2.78, 24.22], [-4.97, 2.38, 25.12], [-4.97, 0.51, 25.26], [-4.95, 2.98, 26.88], [-5.01, 4.84, 27.01], [-0.0, 0.33, 27.86], [-6.63, 2.44, 27.94], [-1.74, 0.38, 47.24], [-1.65, 2.25, 46.97], [-4.95, 2.26, 46.75], [-4.89, 0.53, 46.98], [-3.39, 3.03, 46.36], [-3.23, 4.88, 46.35], [-0.08, 4.86, 46.35], [-6.53, 2.89, 46.15], [-3.23, 0.39, 44.49], [-3.33, 2.39, 44.34], [-0.02, 2.36, 44.32], [-0.11, 0.54, 44.3], [-1.57, 3.02, 43.61], [-1.69, 4.86, 43.55], [-4.97, 4.87, 43.53], [-5.11, 2.87, 43.44], [-1.78, 0.4, 41.75], [-1.66, 2.4, 41.67], [-5.0, 2.38, 41.65], [-4.89, 0.54, 41.58], [-3.44, 3.01, 40.89], [-3.32, 4.84, 40.82], [-0.02, 4.87, 40.8], [-6.54, 2.87, 40.72], [-3.22, 0.4, 39.03], [-3.35, 2.4, 38.95], [-0.0, 2.38, 38.93], [-0.12, 0.54, 38.86], [-1.57, 3.01, 38.17], [-1.68, 4.84, 38.1], [-4.98, 4.87, 38.07], [-5.11, 2.87, 37.99], [-1.78, 0.4, 36.31], [-1.66, 2.4, 36.22], [-5.0, 2.38, 36.2], [-4.89, 0.54, 36.13], [-3.44, 3.01, 35.44], [-3.32, 4.84, 35.37], [-0.02, 4.87, 35.35], [-6.54, 2.87, 35.27], [-3.22, 0.4, 33.58], [-3.34, 2.39, 33.52], [-0.0, 2.38, 33.48], [-0.13, 0.54, 33.4], [-1.57, 3.01, 32.74], [-1.69, 4.84, 32.63], [-4.98, 4.86, 32.63], [-5.08, 2.86, 32.6], [-1.81, 0.4, 30.83], [-1.65, 2.4, 30.81], [-5.04, 2.38, 30.82], [-4.89, 0.54, 30.71], [-3.46, 3.01, 30.02], [-3.36, 4.86, 29.91], [-0.02, 4.87, 29.82], [-6.56, 2.87, 29.95]], "relaxed_positions_A": [[-3.33, 4.9, 6.52], [-3.33, 2.86, 6.55], [-1.67, 2.43, 7.39], [-1.67, 0.51, 7.53], [-1.67, 2.97, 9.2], [-1.67, 4.84, 9.32], [-3.33, 0.31, 10.23], [-3.33, 2.47, 10.27], [-3.32, 0.0, 12.34], [-3.32, 2.77, 12.39], [-1.66, 2.38, 13.32], [-1.66, 0.5, 13.44], [-1.66, 2.96, 15.09], [-1.66, 4.84, 15.21], [-3.32, 0.31, 16.14], [-3.32, 2.47, 16.18], [-3.32, 0.0, 18.26], [-3.32, 2.77, 18.31], [-1.66, 2.38, 19.23], [-1.66, 0.5, 19.35], [-1.66, 2.96, 21.0], [-1.66, 4.84, 21.12], [-3.32, 0.31, 22.05], [-3.32, 2.47, 22.1], [-3.32, -0.0, 24.16], [-3.32, 2.78, 24.2], [-1.67, 2.38, 25.13], [-1.67, 0.5, 25.26], [-1.69, 2.97, 26.9], [-1.63, 4.83, 27.03], [-3.3, 0.3, 28.05], [-3.33, 2.47, 27.98], [-0.01, 4.9, 6.52], [-0.01, 2.86, 6.55], [-4.99, 2.43, 7.39], [-4.99, 0.51, 7.53], [-4.99, 2.97, 9.2], [-4.99, 4.84, 9.32], [-0.0, 0.31, 10.23], [-0.0, 2.47, 10.27], [0.0, 0.0, 12.34], [0.0, 2.77, 12.39], [-4.98, 2.38, 13.32], [-4.98, 0.5, 13.44], [-4.98, 2.96, 15.09], [-4.98, 4.84, 15.21], [0.0, 0.31, 16.14], [0.0, 2.47, 16.18], [0.0, 0.0, 18.26], [0.0, 2.77, 18.31], [-4.98, 2.38, 19.23], [-4.98, 0.5, 19.35], [-4.98, 2.96, 21.0], [-4.98, 4.84, 21.12], [0.0, 0.31, 22.05], [0.0, 2.47, 22.1], [-6.64, 0.01, 24.17], [-6.64, 2.78, 24.22], [-4.97, 2.38, 25.13], [-4.97, 0.5, 25.26], [-4.95, 2.96, 26.89], [-5.01, 4.83, 27.03], [-0.0, 0.33, 27.86], [-6.64, 2.44, 27.96], [-1.74, 0.38, 47.26], [-1.65, 2.25, 47.0], [-4.95, 2.26, 46.77], [-4.89, 0.54, 47.01], [-3.39, 3.04, 46.39], [-3.23, 4.88, 46.37], [-0.08, 4.87, 46.37], [-6.54, 2.89, 46.17], [-3.23, 0.4, 44.51], [-3.33, 2.39, 44.36], [-0.02, 2.37, 44.35], [-0.11, 0.54, 44.32], [-1.57, 3.02, 43.63], [-1.69, 4.87, 43.58], [-4.97, 4.88, 43.56], [-5.11, 2.88, 43.47], [-1.78, 0.41, 41.78], [-1.66, 2.41, 41.7], [-5.0, 2.38, 41.67], [-4.89, 0.55, 41.6], [-3.44, 3.01, 40.91], [-3.32, 4.85, 40.84], [-0.03, 4.87, 40.82], [-6.54, 2.88, 40.74], [-3.22, 0.41, 39.05], [-3.35, 2.4, 38.97], [-0.0, 2.38, 38.95], [-0.12, 0.55, 38.88], [-1.57, 3.01, 38.19], [-1.68, 4.85, 38.12], [-4.98, 4.87, 38.1], [-5.11, 2.87, 38.01], [-1.78, 0.41, 36.33], [-1.66, 2.41, 36.25], [-5.0, 2.38, 36.23], [-4.89, 0.55, 36.16], [-3.44, 3.01, 35.46], [-3.32, 4.85, 35.4], [-0.03, 4.87, 35.37], [-6.54, 2.88, 35.29], [-3.22, 0.4, 33.6], [-3.33, 2.4, 33.54], [-0.0, 2.38, 33.51], [-0.13, 0.55, 33.42], [-1.57, 3.02, 32.76], [-1.69, 4.85, 32.65], [-4.98, 4.87, 32.66], [-5.08, 2.87, 32.63], [-1.8, 0.4, 30.84], [-1.64, 2.41, 30.83], [-5.04, 2.38, 30.84], [-4.89, 0.54, 30.72], [-3.46, 3.01, 30.04], [-3.36, 4.86, 29.93], [-0.02, 4.87, 29.86], [-6.55, 2.87, 29.96]], "largest_force_eV_per_A": 0.059}, "run_times": ["structure search with the learned potential PET-MAD and D3 (120 atoms): 306 s on 16 vCPUs (AMD EPYC).", "r²SCAN+rVV10 potentials and edges of a bulk crystal in our DFT code, 2 runs (8 to 16 atoms): 4 to 10 s each on 16 vCPUs (AMD EPYC).", "HSE06 band edges of a bulk crystal in our DFT code, 2 runs (8 to 16 atoms): 5 to 16 s each on 16 vCPUs (AMD EPYC).", "r²SCAN+rVV10 relaxation of a slab in our DFT code, 3 runs (56 to 120 atoms): 54 to 285 s each on 16 vCPUs (AMD EPYC).", "r²SCAN+rVV10 single point of a slab in our DFT code, 3 runs (56 to 120 atoms): 19 to 66 s each on 16 vCPUs (AMD EPYC)."]}